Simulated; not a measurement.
{"series": "Adsorption of oxidants on fluorinated α-Al₂O₃(0001), with 5.1 terminal F and 5.1 bridging F per nm²", "what_changes": "the oxidant", "about": "These values are gathered from the members' own records, and the series may have further members that aren't given here. A pair of members is compared in the methods that have both. The methods disagree on it if two put it in opposite orders, each by more than any stated margin, and it's otherwise too close to tell if one is within that margin. Signs are counted likewise. A percentage is null where the mean size is within the margin. Agreement between methods doesn't show that they're right.", "quantities": [{"quantity": "adsorption energy, in eV", "methods_and_checks": ["Plane-wave PAW DFT, with one adsorbate in a periodic slab's cell. A learned potential proposed the poses, r²SCAN+rVV10 relaxed the best, and the other functionals took its lowest structure, which they relaxed again on metals and left as it was elsewhere, so another form may be lower in them. Each value is for the lowest structure found in which the adsorbate stays whole, counted from the clean slab and the free adsorbate, and is negative for binding. A member that reacted in every start, or in effect in its lowest structure, is missing. Reactions weren't searched for and no barrier was calculated, so a member with no remark on a lower product may be only metastable too. Members can also differ in their cell, as each one's coverage shows, and unlike surfaces in their slab's thickness and in how fully they're ended."], "members": [{"member": "H2O", "note": "0.7 per nm²; O bonded to the surface's Al at 1.89 Å, hydrogen-bonded, with 1 Al–F bond of the slab opened; its class is unchecked against measurements", "r²SCAN+rVV10": -1.46, "rev-vdW-DF2": -1.27, "RPBE-D3": -1.08, "HSE06-D3": -1.34, "ωB97M-V": -1.4}, {"member": "O2", "note": "0.7 per nm²; no bond to the surface; its class is unchecked against measurements", "r²SCAN+rVV10": -0.2, "rev-vdW-DF2": -0.11, "RPBE-D3": -0.09, "HSE06-D3": -0.11, "ωB97M-V": -0.17}, {"member": "O3", "note": "0.7 per nm²; O bonded to the surface's Al at 2.05 Å; its class is unchecked against measurements", "r²SCAN+rVV10": -0.71, "rev-vdW-DF2": -0.52, "RPBE-D3": -0.34, "HSE06-D3": -0.45, "ωB97M-V": -0.6}], "agreement": {"margin": 0.05, "all methods": {"on_each_member's_sign": {"agree": 3, "disagree": 0}, "on_each_pair's_order": {"agree": 3, "disagree": 0}}, "rev-vdW-DF2 against r²SCAN+rVV10": {"on_each_member's_sign": {"agree": 3, "disagree": 0}, "on_each_pair's_order": {"agree": 3, "disagree": 0}, "mean_difference": 0.157, "mean_absolute_difference_as_percent_of_the_mean_size": 19.8, "mean_absolute_difference_in_changes_between_members_as_percent_of_their_mean_size": 7.9}, "RPBE-D3 against r²SCAN+rVV10": {"on_each_member's_sign": {"agree": 3, "disagree": 0}, "on_each_pair's_order": {"agree": 3, "disagree": 0}, "mean_difference": 0.287, "mean_absolute_difference_as_percent_of_the_mean_size": 36.3, "mean_absolute_difference_in_changes_between_members_as_percent_of_their_mean_size": 21.4}, "HSE06-D3 against r²SCAN+rVV10": {"on_each_member's_sign": {"agree": 3, "disagree": 0}, "on_each_pair's_order": {"agree": 3, "disagree": 0}, "mean_difference": 0.157, "mean_absolute_difference_as_percent_of_the_mean_size": 19.8, "mean_absolute_difference_in_changes_between_members_as_percent_of_their_mean_size": 13.5}, "ωB97M-V against r²SCAN+rVV10": {"on_each_member's_sign": {"agree": 3, "disagree": 0}, "on_each_pair's_order": {"agree": 3, "disagree": 0}, "mean_difference": 0.0667, "mean_absolute_difference_as_percent_of_the_mean_size": 8.4, "mean_absolute_difference_in_changes_between_members_as_percent_of_their_mean_size": 6.3}}}]}